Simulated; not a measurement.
{"material": "Pnnm OsP₂(010) on F-43m AlP(111)A", "family": "junctions of semiconductors and insulators", "design": {"substrate": "AlP", "film": "OsP2", "fit": 1}, "method": "One abrupt interface between two stoichiometric slabs in vacuum, at 0 K, with the film strained to the substrate. Indices are on the axes of each space group's standard setting. Each crystal was relaxed beforehand in r²SCAN+rVV10 in VASP. The learned potential PET-MAD ranked its faces and endings, and with D3 chose the arrangement, and but for magnetic metals and some other magnets set the film's thinning and inner displacements and each slab's far face, which DFT holds as they are. r²SCAN+rVV10 in our DFT code (PAW, 480 eV, dipole correction) relaxed up to 6 Å on each side of the interface, and the same atoms of each slab alone, for up to three pairs of endings. The values are those of the pair with the highest work of separation less the cost of its two cuts, which is the potential's less what the bare slabs gain in DFT. Band edges are those of the unstrained bulk crystals in HSE06, plus any spin–orbit shift from r²SCAN in VASP, lined up by the atoms' potentials in each slab's middle, and followed to the interface along any field there.", "check_against_measurements": {"summary": "The valence offsets were compared with published measurements on 103 pairs, whatever face was measured, and the conduction offsets on 40, many of them derived from measured gaps. They were 0.91 and 0.93 eV off (root mean square). Half of the valence offsets were within 0.38 eV, but 19 missed by over 1 eV, and the worst by 3.9 eV. Sorted afterwards, those with a face that is said to be made neutral by a partly filled plane, or with a warning of a field, did no better than predicting no change, and those with a gap of over 6 eV were about 1.2 eV off. The work and the dipole are unchecked. About a fifth of the library was added after this comparison: most of its magnets, ordered alloys and semimetals, every crystal of over 24 atoms, and those with Pr, Nd or a noble gas.", "properties": {"valence offset": {"bar": "missed, with a mean error in a change of 0.92 eV, against a bar of 0.35 and 1.76 for predicting no change", "least_change_taken_as_resolved": "0.95 eV"}, "conduction offset": {"bar": "missed, with a mean error in a change of 0.70 eV, against a bar of 0.35 and 1.42 for predicting no change", "least_change_taken_as_resolved": "0.95 eV"}}}, "known_limit": "Our DFT code often warns that a k-mesh, which is shifted off Γ, lacks the crystal's symmetry. For 107 bulk crystals with that warning, the HSE06 gaps were within 0.1 eV of VASP's. Its effect on the slabs is untested.", "warnings": ["Nothing tests how far the two crystals would react in time, or whether this interface could be grown. Other faces, endings or oxygen contents can give very different values."], "caution": "Some of these results are doubtful; see the notes after them.", "substrate": {"formula": "AlP", "space_group": "F-43m", "lattice_lengths_A": [5.464, 5.464, 5.464], "face": "(111)A", "cells_in_the_ending": 4, "outer_planes_before_relaxing": "P, Al₄ at 2.4 Å", "on_the_relaxed_bare_face": "each element's outermost atom lies at a depth of 0.0 Å for P and 1.6 Å for Al", "hse06_gap_eV": 2.27, "r2scan_rvv10_gap_without_spin_orbit_coupling_eV": 1.86, "spin_orbit_coupling_included": false, "bare_ionisation_energy_eV": 6.56, "bare_electron_affinity_eV": 4.3}, "film": {"formula": "OsP2", "space_group": "Pnnm", "lattice_lengths_A": [5.088, 5.895, 2.931], "face": "(010)", "cells_in_the_ending": 1, "outer_planes_before_relaxing": "P, Os at 0.7 Å, P at 1.5 Å, P at 2.9 Å", "on_the_relaxed_bare_face": "each element's outermost atom lies at a depth of 0.0 Å for P and 0.9 Å for Os", "note": "The lattice lengths are the unstrained crystal's, and the bare levels the strained film's.", "hse06_gap_eV": 1.38, "r2scan_rvv10_gap_without_spin_orbit_coupling_eV": 0.92, "spin_orbit_coupling_included": true, "bare_ionisation_energy_eV": 6.26, "bare_electron_affinity_eV": 4.88}, "fit": "7 cells of OsP₂(010) on 8 of AlP(111)A, with [10-2] along [10-1], in 103.4 Å² and 280 atoms; the film is strained by −0.4% and −0.6% in the plane and +0.2% along its normal", "values": {"valence_offset_eV": -0.05, "conduction_offset_eV": -0.93, "work_of_separation_J_per_m2": 1.73, "shortest_distance_across_A": 2.25, "interface_dipole_eV": -0.35, "alignment": "between types I and II, as the two valence edges are nearly level"}, "standard_errors": {}, "definitions": {"valence_offset_eV": "The film's valence edge less the substrate's.", "conduction_offset_eV": "The film's conduction edge less the substrate's.", "work_of_separation_J_per_m2": "The energy to part the interface into two relaxed slabs, with the film still strained.", "shortest_distance_across_A": "The shortest distance between an atom of the substrate and one of the film.", "interface_dipole_eV": "How far joining raises the film's levels against the substrate's, from where a common vacuum level puts them."}, "search": ["the learned potential PET-MAD, with D3's dispersion, relaxed 32 placings of 2 pairs of endings, and has a work of separation of 2.11 J/m² for this one", "AlP(111)A is made neutral by a partly filled outer plane, and ends, before relaxing and in 4 cells of its face, in P, Al₄ at 2.4 Å", "OsP₂ ends, before relaxing and in one cell of its face, in P, Os at 0.7 Å, P at 1.5 Å, P at 2.9 Å"], "other_endings": ["in the same DFT with AlP ending in Al₃, P₄ at 0.8 Å, which ranks 0.45 J/m² behind: valence offset +0.08 eV, conduction offset −0.81 eV, dipole +0.95 eV and work of separation 1.07 J/m², with a bare ionisation energy of 5.39 eV for AlP and P–P nearest across (its joined cell's furthest atom, of Al, moved 0.55 Å)"], "bonding": "shortest distance across 2.25 Å (P–P, the film's atom first); contacts within 1.17 times their covalent radii and 0.7 Å of both atoms' shortest: P–P 1.9 per nm² at 2.25–2.27 Å, Os–P 3.9 per nm² at 2.45–2.52 Å, P–Al 3.9 per nm² at 2.47–2.59 Å, Os–Al 1.9 per nm² at 2.71–2.73 Å", "structure": {"cell_A": [[7.727, 0.0, 0.0], [0.0, 13.383, 0.0], [0.0, 0.0, 57.6]], "symbols": "P P P Al Al Al Al P P P P Al Al Al Al P P P P Al Al Al Al P P P P Al Al Al Al P P P P Al Al Al Al P P P P Al Al Al Al P P P P Al Al Al Al P P P P Al Al Al Al P P P P Al Al Al Al P P P P Al Al Al Al P P P P Al Al Al Al P P P P Al Al Al Al P P P P Al Al Al Al P P P P Al Al Al Al P P Os P P Os P P Os P P Os P P Os P P Os P P Os P P Os P P Os P P Os P P Os P P Os P P Os P P Os P P Os P P Os P P Os P P Os P P Os P P Os P P Os P P Os P P Os P P Os P P Os P P Os P P Os P P Os P P Os P P Os P P Os P P Os P P Os P P Os P P Os P P Os P P Os P P Os P P Os P P Os P P Os P P Os P P Os P P Os P P Os P P Os P P Os P P Os P P Os P P Os P P Os P P Os P P Os P P Os P P Os P P Os P", "substrate_atoms": 112, "positions_from_the_learned_potential_A": [[3.9, 2.26, 6.59], [5.79, 5.53, 6.59], [7.69, 2.26, 6.59], [4.26, 6.93, 7.58], [1.93, 2.89, 7.58], [7.33, 6.93, 7.58], [5.79, 3.35, 7.55], [5.8, 3.35, 9.93], [0.02, 6.68, 9.9], [1.93, 3.37, 9.9], [3.84, 6.68, 9.9], [1.93, 1.12, 10.7], [3.88, 4.46, 10.69], [5.8, 1.14, 10.69], [7.71, 4.46, 10.69], [0.0, 4.46, 13.06], [5.8, 1.12, 13.06], [3.86, 4.46, 13.06], [1.93, 1.12, 13.06], [3.86, 2.23, 13.85], [5.8, 5.58, 13.85], [0.0, 2.23, 13.85], [1.93, 5.58, 13.85], [1.93, 5.58, 16.22], [0.0, 2.23, 16.22], [5.8, 5.58, 16.22], [3.86, 2.23, 16.22], [5.8, 3.35, 17.0], [0.0, 6.69, 17.0], [1.93, 3.35, 17.0], [3.86, 6.69, 17.0], [3.86, 6.69, 19.37], [1.93, 3.35, 19.37], [0.0, 6.69, 19.37], [5.8, 3.35, 19.37], [0.0, 4.46, 20.16], [5.8, 1.12, 20.16], [3.86, 4.46, 20.16], [1.93, 1.12, 20.16], [1.92, 1.11, 22.55], [3.87, 4.48, 22.49], [5.77, 1.12, 22.54], [7.73, 4.39, 22.48], [1.89, 5.52, 23.25], [7.71, 2.2, 23.39], [5.84, 5.58, 23.2], [3.83, 2.27, 23.32], [3.75, 2.38, 25.68], [5.91, 5.57, 25.51], [7.68, 2.16, 25.77], [1.91, 5.38, 25.58], [0.08, 13.3, 26.64], [1.77, 3.25, 26.87], [0.11, 6.62, 26.39], [5.79, 3.4, 26.46], [4.98, 0.94, 28.04], [0.04, 8.95, 6.59], [1.93, 12.22, 6.59], [3.82, 8.95, 6.59], [0.4, 0.23, 7.58], [5.79, 9.58, 7.58], [3.46, 0.23, 7.58], [1.93, 10.04, 7.55], [1.93, 10.04, 9.93], [3.88, 13.37, 9.9], [5.79, 10.07, 9.9], [7.71, 13.37, 9.9], [5.79, 7.81, 10.7], [0.02, 11.15, 10.69], [1.93, 7.83, 10.69], [3.85, 11.15, 10.69], [3.86, 11.15, 13.06], [1.93, 7.81, 13.06], [0.0, 11.15, 13.06], [5.8, 7.81, 13.06], [0.0, 8.92, 13.85], [1.93, 12.27, 13.85], [3.86, 8.92, 13.85], [5.8, 12.27, 13.85], [5.8, 12.27, 16.22], [3.86, 8.92, 16.22], [1.93, 12.27, 16.22], [0.0, 8.92, 16.22], [1.93, 10.04, 17.0], [3.86, 13.38, 17.0], [5.8, 10.04, 17.0], [0.0, 13.38, 17.0], [0.0, 0.0, 19.37], [5.8, 10.04, 19.37], [3.86, 13.38, 19.37], [1.93, 10.04, 19.37], [3.86, 11.15, 20.16], [1.93, 7.81, 20.16], [0.0, 11.15, 20.16], [5.8, 7.81, 20.16], [5.82, 7.84, 22.54], [0.03, 11.12, 22.53], [1.89, 7.8, 22.55], [3.87, 11.18, 22.5], [5.83, 12.27, 23.29], [3.83, 8.95, 23.24], [1.94, 12.26, 23.33], [0.01, 8.94, 23.47], [0.07, 8.98, 25.96], [1.98, 12.23, 25.69], [3.76, 8.97, 25.57], [5.88, 12.21, 25.64], [3.86, 6.66, 25.85], [5.7, 9.99, 26.49], [3.94, 0.04, 26.14], [2.05, 10.16, 26.9], [3.92, 6.57, 28.09], [0.87, 3.4, 51.01], [6.41, 3.7, 50.13], [6.38, 5.97, 49.5], [6.9, 3.13, 48.05], [5.82, 6.62, 47.28], [5.82, 4.39, 46.55], [0.86, 3.42, 45.1], [6.37, 3.75, 44.34], [6.35, 6.0, 43.59], [6.9, 3.13, 42.14], [5.81, 6.62, 41.39], [5.83, 4.37, 40.64], [0.86, 3.42, 39.19], [6.37, 3.75, 38.44], [6.35, 6.0, 37.68], [6.9, 3.13, 36.24], [5.81, 6.62, 35.48], [5.83, 4.37, 34.73], [0.86, 3.42, 33.25], [6.36, 3.75, 32.51], [6.36, 6.01, 31.78], [6.97, 3.13, 30.28], [5.76, 6.61, 29.63], [5.85, 4.33, 28.8], [3.08, 5.32, 51.01], [0.89, 5.61, 50.13], [0.86, 7.88, 49.5], [1.39, 5.05, 48.05], [0.3, 8.53, 47.28], [0.3, 6.3, 46.55], [3.07, 5.33, 45.1], [0.85, 5.67, 44.34], [0.83, 7.91, 43.59], [1.39, 5.05, 42.14], [0.3, 8.53, 41.39], [0.31, 6.28, 40.64], [3.07, 5.33, 39.19], [0.85, 5.67, 38.44], [0.83, 7.91, 37.68], [1.39, 5.05, 36.24], [0.3, 8.53, 35.48], [0.31, 6.28, 34.73], [3.05, 5.31, 33.29], [0.85, 5.66, 32.5], [0.84, 7.92, 31.77], [1.36, 4.99, 30.21], [0.36, 8.46, 29.65], [0.21, 6.3, 28.79], [6.39, 1.49, 51.01], [4.2, 1.79, 50.13], [4.17, 4.05, 49.5], [4.7, 1.22, 48.05], [3.61, 4.71, 47.28], [3.61, 2.48, 46.55], [6.38, 1.5, 45.1], [4.16, 1.84, 44.34], [4.14, 4.09, 43.59], [4.7, 1.22, 42.14], [3.61, 4.71, 41.39], [3.62, 2.46, 40.64], [6.38, 1.5, 39.19], [4.16, 1.84, 38.44], [4.14, 4.09, 37.68], [4.7, 1.22, 36.24], [3.61, 4.71, 35.48], [3.62, 2.46, 34.73], [6.4, 1.52, 33.29], [4.16, 1.82, 32.62], [4.13, 4.08, 31.8], [4.75, 1.16, 30.59], [3.64, 4.71, 29.62], [3.72, 2.4, 29.16], [1.97, 11.05, 51.01], [7.51, 11.35, 50.13], [7.48, 0.23, 49.5], [0.28, 10.78, 48.05], [6.92, 0.88, 47.28], [6.92, 12.04, 46.55], [1.97, 11.06, 45.1], [7.47, 11.4, 44.34], [7.46, 0.27, 43.59], [0.28, 10.78, 42.14], [6.92, 0.89, 41.39], [6.93, 12.02, 40.64], [1.97, 11.06, 39.19], [7.47, 11.4, 38.44], [7.46, 0.27, 37.68], [0.28, 10.78, 36.24], [6.92, 0.89, 35.48], [6.93, 12.02, 34.73], [1.96, 11.06, 33.25], [7.47, 11.4, 32.5], [7.46, 0.27, 31.77], [0.35, 10.76, 30.26], [6.87, 0.86, 29.62], [6.96, 11.98, 28.81], [4.18, 12.96, 51.01], [1.99, 13.26, 50.13], [1.96, 2.14, 49.5], [2.49, 12.69, 48.05], [1.4, 2.79, 47.28], [1.4, 0.56, 46.55], [4.17, 12.98, 45.1], [1.95, 13.31, 44.34], [1.94, 2.18, 43.59], [2.49, 12.69, 42.14], [1.4, 2.8, 41.39], [1.41, 0.55, 40.64], [4.17, 12.98, 39.19], [1.95, 13.31, 38.44], [1.94, 2.18, 37.68], [2.49, 12.69, 36.24], [1.4, 2.8, 35.48], [1.41, 0.55, 34.73], [4.15, 12.96, 33.28], [1.95, 13.3, 32.5], [1.94, 2.16, 31.73], [2.45, 12.62, 30.21], [1.49, 2.73, 29.48], [1.33, 0.52, 28.75], [7.49, 9.14, 51.01], [5.3, 9.44, 50.13], [5.27, 11.7, 49.5], [5.8, 8.87, 48.05], [4.71, 12.35, 47.28], [4.71, 10.12, 46.55], [7.48, 9.15, 45.1], [5.26, 9.49, 44.34], [5.25, 11.74, 43.59], [5.8, 8.87, 42.14], [4.71, 12.36, 41.39], [4.72, 10.11, 40.64], [7.48, 9.15, 39.19], [5.26, 9.49, 38.44], [5.25, 11.74, 37.68], [5.8, 8.87, 36.24], [4.71, 12.36, 35.48], [4.72, 10.11, 34.73], [7.48, 9.17, 33.26], [5.26, 9.48, 32.51], [5.24, 11.73, 31.77], [5.86, 8.89, 30.28], [4.72, 12.42, 29.62], [4.85, 10.19, 28.79], [5.29, 7.23, 51.01], [3.1, 7.53, 50.13], [3.07, 9.79, 49.5], [3.59, 6.96, 48.05], [2.5, 10.44, 47.28], [2.51, 8.21, 46.55], [5.28, 7.24, 45.1], [3.06, 7.58, 44.34], [3.04, 9.82, 43.59], [3.59, 6.96, 42.14], [2.5, 10.44, 41.39], [2.51, 8.19, 40.64], [5.28, 7.24, 39.19], [3.06, 7.58, 38.44], [3.04, 9.82, 37.68], [3.59, 6.96, 36.24], [2.5, 10.44, 35.48], [2.51, 8.19, 34.73], [5.3, 7.25, 33.29], [3.06, 7.56, 32.61], [3.06, 9.82, 31.73], [3.64, 6.86, 30.59], [2.59, 10.31, 29.47], [2.59, 8.04, 29.1]], "relaxed_positions_A": [[3.9, 2.26, 6.59], [5.79, 5.53, 6.59], [7.69, 2.26, 6.59], [4.26, 6.93, 7.58], [1.93, 2.89, 7.58], [7.33, 6.93, 7.58], [5.79, 3.35, 7.55], [5.8, 3.35, 9.93], [0.02, 6.68, 9.9], [1.93, 3.37, 9.9], [3.84, 6.68, 9.9], [1.93, 1.12, 10.7], [3.88, 4.46, 10.69], [5.8, 1.14, 10.69], [7.71, 4.46, 10.69], [0.0, 4.46, 13.06], [5.8, 1.12, 13.06], [3.86, 4.46, 13.06], [1.93, 1.12, 13.06], [3.86, 2.23, 13.85], [5.8, 5.58, 13.85], [0.0, 2.23, 13.85], [1.93, 5.58, 13.85], [1.93, 5.58, 16.22], [0.0, 2.23, 16.22], [5.8, 5.58, 16.22], [3.86, 2.23, 16.22], [5.8, 3.35, 17.0], [0.0, 6.69, 17.0], [1.93, 3.35, 17.0], [3.86, 6.69, 17.0], [3.86, 6.69, 19.37], [1.93, 3.35, 19.37], [0.0, 6.69, 19.37], [5.8, 3.35, 19.37], [0.0, 4.46, 20.16], [5.8, 1.12, 20.16], [3.86, 4.46, 20.16], [1.93, 1.12, 20.16], [1.91, 1.11, 22.54], [3.87, 4.5, 22.49], [5.76, 1.13, 22.55], [7.72, 4.39, 22.48], [1.89, 5.52, 23.27], [7.7, 2.19, 23.38], [5.85, 5.58, 23.21], [3.81, 2.29, 23.31], [3.7, 2.42, 25.66], [5.89, 5.57, 25.55], [7.66, 2.16, 25.76], [1.88, 5.4, 25.61], [0.11, 13.3, 26.63], [1.71, 3.28, 26.89], [0.09, 6.65, 26.42], [5.76, 3.38, 26.47], [5.02, 0.91, 28.05], [0.04, 8.95, 6.59], [1.93, 12.22, 6.59], [3.82, 8.95, 6.59], [0.4, 0.23, 7.58], [5.79, 9.58, 7.58], [3.46, 0.23, 7.58], [1.93, 10.04, 7.55], [1.93, 10.04, 9.93], [3.88, 13.37, 9.9], [5.79, 10.07, 9.9], [7.71, 13.37, 9.9], [5.79, 7.81, 10.7], [0.02, 11.15, 10.69], [1.93, 7.83, 10.69], [3.85, 11.15, 10.69], [3.86, 11.15, 13.06], [1.93, 7.81, 13.06], [0.0, 11.15, 13.06], [5.8, 7.81, 13.06], [0.0, 8.92, 13.85], [1.93, 12.27, 13.85], [3.86, 8.92, 13.85], [5.8, 12.27, 13.85], [5.8, 12.27, 16.22], [3.86, 8.92, 16.22], [1.93, 12.27, 16.22], [0.0, 8.92, 16.22], [1.93, 10.04, 17.0], [3.86, 13.38, 17.0], [5.8, 10.04, 17.0], [0.0, 13.38, 17.0], [0.0, 0.0, 19.37], [5.8, 10.04, 19.37], [3.86, 13.38, 19.37], [1.93, 10.04, 19.37], [3.86, 11.15, 20.16], [1.93, 7.81, 20.16], [0.0, 11.15, 20.16], [5.8, 7.81, 20.16], [5.82, 7.85, 22.56], [0.03, 11.12, 22.54], [1.89, 7.8, 22.56], [3.88, 11.18, 22.5], [5.83, 12.26, 23.29], [3.84, 8.96, 23.27], [1.94, 12.25, 23.33], [0.01, 8.94, 23.48], [0.05, 8.98, 25.99], [2.01, 12.25, 25.7], [3.75, 8.99, 25.61], [5.88, 12.21, 25.65], [3.84, 6.67, 25.84], [5.67, 9.99, 26.52], [3.97, 0.12, 26.12], [2.04, 10.18, 26.91], [3.94, 6.56, 28.09], [0.89, 3.4, 51.12], [6.43, 3.7, 50.24], [6.4, 5.96, 49.61], [6.92, 3.13, 48.15], [5.84, 6.61, 47.39], [5.84, 4.38, 46.65], [0.88, 3.41, 45.21], [6.39, 3.75, 44.45], [6.37, 5.99, 43.7], [6.92, 3.13, 42.25], [5.83, 6.61, 41.5], [5.84, 4.36, 40.75], [0.88, 3.41, 39.3], [6.39, 3.75, 38.54], [6.37, 5.99, 37.79], [6.92, 3.13, 36.34], [5.83, 6.61, 35.59], [5.84, 4.36, 34.84], [0.89, 3.4, 33.36], [6.39, 3.77, 32.61], [6.38, 6.0, 31.86], [6.97, 3.13, 30.39], [5.77, 6.61, 29.71], [5.86, 4.32, 28.87], [3.1, 5.31, 51.12], [0.91, 5.61, 50.24], [0.88, 7.87, 49.61], [1.4, 5.04, 48.15], [0.32, 8.52, 47.39], [0.32, 6.29, 46.65], [3.09, 5.32, 45.21], [0.87, 5.66, 44.45], [0.85, 7.91, 43.7], [1.4, 5.04, 42.25], [0.31, 8.53, 41.5], [0.33, 6.28, 40.75], [3.09, 5.32, 39.3], [0.87, 5.66, 38.54], [0.85, 7.91, 37.79], [1.4, 5.04, 36.34], [0.31, 8.53, 35.59], [0.33, 6.28, 34.84], [3.07, 5.31, 33.4], [0.86, 5.65, 32.61], [0.85, 7.9, 31.87], [1.39, 5.01, 30.32], [0.37, 8.48, 29.75], [0.24, 6.3, 28.86], [6.41, 1.49, 51.12], [4.22, 1.78, 50.24], [4.19, 4.05, 49.61], [4.72, 1.22, 48.15], [3.63, 4.7, 47.39], [3.63, 2.47, 46.65], [6.4, 1.5, 45.21], [4.18, 1.84, 44.45], [4.16, 4.08, 43.7], [4.72, 1.22, 42.25], [3.63, 4.7, 41.5], [3.64, 2.45, 40.75], [6.4, 1.5, 39.3], [4.18, 1.84, 38.54], [4.16, 4.08, 37.79], [4.72, 1.22, 36.34], [3.63, 4.7, 35.59], [3.64, 2.45, 34.84], [6.41, 1.51, 33.4], [4.18, 1.82, 32.72], [4.15, 4.06, 31.89], [4.73, 1.19, 30.66], [3.67, 4.74, 29.72], [3.73, 2.4, 29.18], [1.99, 11.04, 51.12], [7.53, 11.34, 50.24], [7.5, 0.22, 49.61], [0.3, 10.78, 48.15], [6.94, 0.88, 47.39], [6.94, 12.03, 46.65], [1.98, 11.06, 45.21], [7.49, 11.4, 44.45], [7.48, 0.26, 43.7], [0.3, 10.78, 42.25], [6.94, 0.88, 41.5], [6.95, 12.01, 40.75], [1.98, 11.06, 39.3], [7.49, 11.4, 38.54], [7.48, 0.26, 37.79], [0.3, 10.78, 36.34], [6.94, 0.88, 35.59], [6.95, 12.01, 34.84], [1.98, 11.05, 33.36], [7.49, 11.41, 32.6], [7.48, 0.28, 31.87], [0.35, 10.79, 30.37], [6.85, 0.87, 29.73], [6.96, 12.01, 28.87], [4.2, 12.96, 51.12], [2.01, 13.26, 50.24], [1.98, 2.14, 49.61], [2.51, 12.69, 48.15], [1.42, 2.79, 47.39], [1.42, 0.56, 46.65], [4.19, 12.97, 45.21], [1.97, 13.31, 44.45], [1.96, 2.17, 43.7], [2.51, 12.69, 42.25], [1.42, 2.79, 41.5], [1.43, 0.54, 40.75], [4.19, 12.97, 39.3], [1.97, 13.31, 38.54], [1.96, 2.17, 37.79], [2.51, 12.69, 36.34], [1.42, 2.79, 35.59], [1.43, 0.54, 34.84], [4.18, 12.95, 33.4], [1.97, 13.29, 32.61], [1.95, 2.15, 31.83], [2.46, 12.64, 30.34], [1.5, 2.75, 29.57], [1.34, 0.53, 28.82], [7.51, 9.13, 51.12], [5.32, 9.43, 50.24], [5.29, 11.7, 49.61], [5.82, 8.86, 48.15], [4.73, 12.35, 47.39], [4.73, 10.12, 46.65], [7.5, 9.15, 45.21], [5.28, 9.48, 44.45], [5.27, 11.73, 43.7], [5.82, 8.86, 42.25], [4.73, 12.35, 41.5], [4.74, 10.1, 40.75], [7.5, 9.15, 39.3], [5.28, 9.48, 38.54], [5.27, 11.73, 37.79], [5.82, 8.86, 36.34], [4.73, 12.35, 35.59], [4.74, 10.1, 34.84], [7.5, 9.17, 33.37], [5.28, 9.48, 32.63], [5.25, 11.73, 31.86], [5.85, 8.88, 30.41], [4.73, 12.44, 29.72], [4.85, 10.2, 28.87], [5.31, 7.22, 51.12], [3.11, 7.52, 50.24], [3.08, 9.78, 49.61], [3.61, 6.95, 48.15], [2.52, 10.43, 47.39], [2.53, 8.21, 46.65], [5.3, 7.23, 45.21], [3.08, 7.57, 44.45], [3.06, 9.82, 43.7], [3.61, 6.95, 42.25], [2.52, 10.44, 41.5], [2.53, 8.19, 40.75], [5.3, 7.23, 39.3], [3.08, 7.57, 38.54], [3.06, 9.82, 37.79], [3.61, 6.95, 36.34], [2.52, 10.44, 35.59], [2.53, 8.19, 34.84], [5.31, 7.25, 33.4], [3.09, 7.56, 32.7], [3.07, 9.81, 31.84], [3.64, 6.88, 30.66], [2.58, 10.3, 29.56], [2.64, 8.05, 29.15]], "largest_force_eV_per_A": 0.059}, "notes_on_the_results": {"warnings": ["Alone, the slab of AlP has states deep in its gap, as a face that isn't fully reconstructed does. Its bare levels, the dipole and the work may therefore be far from a real surface's, and so may the line-up where the crystals hardly bond.", "The joined cell has rearranged, moving an atom of P in AlP by 3.0 Å, and another search could end elsewhere.", "Alone, the slab of AlP has rearranged, moving an atom of P by 2.3 Å. Its bare levels are that slab's, and the work is measured against it."]}, "run_times": ["structure search with the learned potential PET-MAD and D3 (280 atoms): 939 s on 16 vCPUs (AMD EPYC).", "r²SCAN+rVV10 potentials and edges of a bulk crystal in our DFT code, 2 runs (2 to 6 atoms): 11 to 12 s each on 16 vCPUs (AMD EPYC).", "HSE06 band edges of a bulk crystal in our DFT code, 2 runs (2 to 6 atoms): 4 to 7 s each on 16 vCPUs (AMD EPYC).", "r²SCAN+rVV10 relaxation of a slab in our DFT code, 5 runs (112 to 280 atoms): 56 to 651 s each on 16 vCPUs (AMD EPYC).", "r²SCAN+rVV10 single point of a slab in our DFT code, 2 runs (280 atoms): 180 to 282 s each on 60 vCPUs (Intel Xeon).", "r²SCAN+rVV10 single point of a slab in our DFT code, 3 runs (112 to 168 atoms): 53 to 180 s each on 16 vCPUs (Intel Xeon)."]}